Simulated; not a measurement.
{"formula": "SrAs2O4", "space_group": "C2", "property": "Raman spectrum", "method": {"name": "harmonic modes at Γ, from force constants by displacements in r²SCAN+rVV10, and Born charges and Raman tensors by perturbation theory in r²SCAN, with Placzek's formula for a powder's areas at 532 nm and 300 K, off resonance", "program": "The DFT code, with our own scripts for the modes, their symmetries and their areas", "known_error": "In our tests on 40 insulators, half of 110 measured Raman lines were met within 1.4%, and nine in ten within 7%; the line of largest area was the one that is measured strongest in 8 of 10 crystals (whose spectra we took from memory), and no efficiency was set against a measured one."}, "notes": ["Strongest means of largest area. Widths aren't calculated, and a narrow line may stand taller.", "Only a few kinds of bond are examined in naming a mode's motion, so it may also stretch others.", "Polar modes are given at their transverse frequencies, with only the Raman area that is scattered within about 15 cm⁻¹ of those. Their longitudinal and oblique waves scatter at other frequencies, and are left out of the lines, the total and the shares.", "Stability away from Γ wasn't calculated.", "The remaining notes are on the crystal's structure and ground state.", "The gap in r²SCAN+rVV10 is typically 20 to 30% too narrow, by our tests."], "caution": "Some of these results are doubtful; see the notes after them.", "structure": {"cell": {"a": 17.57, "b": 4.435, "c": 6.315, "beta": 93.12}, "sites": [["Sr", "4c", 0.2462, 0, 0.2501], ["As", "4c", 0.0954, 0.4641, 0.4253], ["As", "4c", 0.0915, 0.9651, 0.7835], ["O", "4c", 0.1049, 0.5706, 0.7074], ["O", "4c", 0.1067, 0.0702, 0.5047], ["O", "4c", 0.1821, 0.0103, 0.8969], ["O", "4c", 0.1896, 0.5083, 0.3677]], "relaxed_in": "r²SCAN+rVV10", "starting_structure": "a guess, made by putting other elements into another crystal's structure, and relaxing or resizing it with learned potentials"}, "values": {"lines_allowed_by_symmetry": 39, "strongest_line_cm-1": 823, "strongest_line_percent_of_area": 18, "strongest_line_efficiency_1e-9_per_cm_per_sr": 120, "total_efficiency_1e-9_per_cm_per_sr": 650, "lines": [{"frequency_cm-1": 54, "symmetry": "A", "area_percent_of_strongest": 24, "kinetic_energy_and_motion": "As 70%, O 20%"}, {"frequency_cm-1": 62, "symmetry": "B", "area_percent_of_strongest": 9, "kinetic_energy_and_motion": "As 71%, O 24%"}, {"frequency_cm-1": 93, "symmetry": "A", "area_percent_of_strongest": 12, "kinetic_energy_and_motion": "Sr 55%, As 29%, O 16%"}, {"frequency_cm-1": 96, "symmetry": "B", "area_percent_of_strongest": 2, "kinetic_energy_and_motion": "Sr 51%, As 30%, O 20%"}, {"frequency_cm-1": 111, "symmetry": "A", "area_percent_of_strongest": 4, "kinetic_energy_and_motion": "Sr 67%, As 23%"}, {"frequency_cm-1": 119, "symmetry": "B", "area_percent_of_strongest": "<1", "kinetic_energy_and_motion": "Sr 73%, As 15%"}, {"frequency_cm-1": 122, "symmetry": "A", "area_percent_of_strongest": 54, "kinetic_energy_and_motion": "As 54%, O 41%"}, {"frequency_cm-1": 134, "symmetry": "A", "area_percent_of_strongest": 3, "kinetic_energy_and_motion": "As 49%, O 26%, Sr 25%"}, {"frequency_cm-1": 137, "symmetry": "B", "area_percent_of_strongest": "<1", "kinetic_energy_and_motion": "As 48%, O 26%, Sr 26%"}, {"frequency_cm-1": 163, "symmetry": "A", "area_percent_of_strongest": 10, "kinetic_energy_and_motion": "Sr 58%, O 26%, As 16%"}, {"frequency_cm-1": 164, "symmetry": "B", "area_percent_of_strongest": 1, "kinetic_energy_and_motion": "O 52%, Sr 28%, As 20%"}, {"frequency_cm-1": 189, "symmetry": "A", "area_percent_of_strongest": 18, "kinetic_energy_and_motion": "O 60%, As 22%, Sr 18%"}, {"frequency_cm-1": 202, "symmetry": "A", "area_percent_of_strongest": 21, "kinetic_energy_and_motion": "O 54%, As 42%"}, {"frequency_cm-1": 208, "symmetry": "B", "area_percent_of_strongest": "<1", "kinetic_energy_and_motion": "As 62%, O 26%"}, {"frequency_cm-1": 211, "symmetry": "B", "area_percent_of_strongest": 3, "kinetic_energy_and_motion": "O 86%"}, {"frequency_cm-1": 214, "symmetry": "A", "area_percent_of_strongest": 4, "kinetic_energy_and_motion": "O 50%, As 44%"}, {"frequency_cm-1": 216, "symmetry": "B", "area_percent_of_strongest": 3, "kinetic_energy_and_motion": "As 58%, O 23%, Sr 19%"}, {"frequency_cm-1": 223, "symmetry": "B", "area_percent_of_strongest": 3, "kinetic_energy_and_motion": "O 47%, As 35%, Sr 18%"}, {"frequency_cm-1": 225, "symmetry": "A", "area_percent_of_strongest": 12, "kinetic_energy_and_motion": "As 51%, O 31%, Sr 18%"}, {"frequency_cm-1": 298, "symmetry": "A", "area_percent_of_strongest": 1, "kinetic_energy_and_motion": "O 80%, As 19%"}, {"frequency_cm-1": 310, "symmetry": "B", "area_percent_of_strongest": 6, "kinetic_energy_and_motion": "O 76%, As 22%"}, {"frequency_cm-1": 322, "symmetry": "B", "area_percent_of_strongest": 4, "kinetic_energy_and_motion": "O 83%"}, {"frequency_cm-1": 335, "symmetry": "A", "area_percent_of_strongest": 11, "kinetic_energy_and_motion": "O 81%, As 18%"}, {"frequency_cm-1": 378, "symmetry": "A", "area_percent_of_strongest": 3, "kinetic_energy_and_motion": "O 82%, As 17%"}, {"frequency_cm-1": 381, "symmetry": "B", "area_percent_of_strongest": 3, "kinetic_energy_and_motion": "O 84%, As 15%"}, {"frequency_cm-1": 400, "symmetry": "B", "area_percent_of_strongest": 19, "kinetic_energy_and_motion": "O 88%"}, {"frequency_cm-1": 403, "symmetry": "A", "area_percent_of_strongest": 69, "kinetic_energy_and_motion": "O 91%"}, {"frequency_cm-1": 472, "symmetry": "B", "area_percent_of_strongest": 29, "kinetic_energy_and_motion": "O 68%, As 32%"}, {"frequency_cm-1": 475, "symmetry": "A", "area_percent_of_strongest": 98, "kinetic_energy_and_motion": "O 69%, As 31%"}, {"frequency_cm-1": 542, "symmetry": "A", "area_percent_of_strongest": 3, "kinetic_energy_and_motion": "O 86%; stretches As–O"}, {"frequency_cm-1": 546, "symmetry": "B", "area_percent_of_strongest": 1, "kinetic_energy_and_motion": "O 89%; stretches As–O"}, {"frequency_cm-1": 560, "symmetry": "A", "area_percent_of_strongest": 5, "kinetic_energy_and_motion": "O 93%; stretches As–O"}, {"frequency_cm-1": 562, "symmetry": "B", "area_percent_of_strongest": 2, "kinetic_energy_and_motion": "O 91%; stretches As–O"}, {"frequency_cm-1": 644, "symmetry": "A", "area_percent_of_strongest": 6, "kinetic_energy_and_motion": "O 89%; stretches As–O"}, {"frequency_cm-1": 655, "symmetry": "B", "area_percent_of_strongest": "<1", "kinetic_energy_and_motion": "O 90%; stretches As–O"}, {"frequency_cm-1": 755, "symmetry": "B", "area_percent_of_strongest": 1, "kinetic_energy_and_motion": "O 86%; stretches As–O"}, {"frequency_cm-1": 776, "symmetry": "A", "area_percent_of_strongest": 13, "kinetic_energy_and_motion": "O 89%; stretches As–O"}, {"frequency_cm-1": 784, "symmetry": "B", "area_percent_of_strongest": "<1", "kinetic_energy_and_motion": "O 88%; stretches As–O"}, {"frequency_cm-1": 823, "symmetry": "A", "area_percent_of_strongest": 100, "kinetic_energy_and_motion": "O 85%; stretches As–O"}], "optical_modes_by_where_symmetry_allows_them": {"Raman and infrared": "20A + 19B"}, "mean_electronic_permittivity": 3.17}, "ground_state": {"method": "r²SCAN+rVV10", "program": "dft", "energy_above_hull_meV_per_atom": 13, "magnetic_order": "none"}, "notes_on_the_results": {"notes": ["The line at 475 cm⁻¹ is 98% as strong as the strongest, so a small error could make them change places.", "In the vibration at 823 cm⁻¹, with the largest move of an atom taken as 0.1 Å, the first-order changes of length include 0.00 to +0.12 Å for As–O (1.72 to 1.85 Å long, and changing most at 1.72) and −0.08 to −0.01 Å for Sr–O (2.44 to 2.77 Å long, and changing most at 2.44).", "For the three strongest lines, the sites with at least 15% of the kinetic energy are: O3 (51%) and O4 (33%) in the A line at 823 cm⁻¹; O1 (30%), O2 (26%), As2 (15%) and As1 (15%) in the A line at 475 cm⁻¹; O1 (33%), O2 (29%) and O4 (22%) in the A line at 403 cm⁻¹. An element's sites are numbered in the structure's order.", "The remaining notes are on the crystal's structure and ground state.", "Learned potentials relaxed some other structures of this formula and put them higher, and DFT didn't calculate them, so one may still be lower."]}, "run_times": {"this_property": ["r²SCAN+rVV10 finite-difference Γ-point phonons with their ground state (14 atoms, 36 k-points): 1.9 min on 16 vCPUs (AMD EPYC).", "r²SCAN DFPT permittivity and Born charges with their ground state (14 atoms, 36 k-points, further k-points of its own for the field's response): 18 s on 16 vCPUs (AMD EPYC).", "r²SCAN DFPT Raman tensors and χ⁽²⁾ with their ground state (14 atoms, 15 k-points, 100-point k-mesh for the density and further k-points of its own for the field's response): 71 s on 16 vCPUs (AMD EPYC).", "Together these used 54 vCPU-minutes."]}}